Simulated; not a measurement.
{"formula": "KLi(NH2)2", "space_group": "Pnma", "property": "effective masses", "method": {"name": "r²SCAN+rVV10 without spin–orbit coupling or phonons, as the bare bands' conductivity masses, averaged over each edge's carriers at 300 K", "program": "The DFT code and BoltzTraP2 26.3.1", "known_error": "In our tests against HSE06 with spin–orbit coupling, r²SCAN's mean masses were 8% off for the electrons of 12 semiconductors and 13% off for the holes of nine, which were mostly too light."}, "notes": ["A carrier's mass is the harmonic mean over directions.", "The distance to the next band is the least at one k-point, among the states within 0.1 eV of the edge.", "Values are capped at 50 mₑ. A heavier mass is only rough, and the interpolation's noise can make it far too light.", "The remaining notes are on the crystal's structure and ground state.", "The gap in r²SCAN+rVV10 is typically 20 to 30% too narrow, by our tests."], "structure": {"cell": {"a": 7.202, "b": 3.671, "c": 11.393}, "sites": [["K", "4c", 0.1287, 0.25, 0.2328], ["Li", "4c", 0.3776, 0.25, 0.5008], ["N", "4c", 0.123, 0.25, 0.9072], ["N", "4c", 0.1462, 0.25, 0.6168], ["H", "4c", 0.1254, 0.25, 0.8173], ["H", "4c", 0.261, 0.25, 0.9283], ["H", "8d", 0.0787, 0.0357, 0.5782]], "relaxed_in": "r²SCAN+rVV10", "starting_structure": "a guess, made by putting other elements into another crystal's structure, and relaxing or resizing it with learned potentials"}, "values": {"electron_mass_mₑ": 0.52, "electron_masses_by_direction_mₑ": {"along b": 0.48, "along c": 0.52, "along a": 0.56}, "electron_density_of_states_mass_mₑ": 0.51, "effective_density_of_conduction_states_at_300_K_per_cm3": 9.1e+18, "conduction_bottom_at": "Γ", "distance_to_the_next_conduction_band_eV": 0.82, "hole_mass_mₑ": 2.4, "hole_masses_by_direction_mₑ": {"along b": 0.85, "along c": 20, "along a": "over 50"}, "hole_density_of_states_mass_mₑ": 5.7, "effective_density_of_valence_states_at_300_K_per_cm3": 3.4e+20, "valence_top_at": "Γ", "distance_to_the_next_valence_band_eV": 0.0}, "ground_state": {"method": "r²SCAN+rVV10", "program": "dft", "energy_above_hull_meV_per_atom": 0, "magnetic_order": "none"}, "notes_on_the_results": {"notes": ["Holes, whose edge lies at Γ: 0.85 mₑ along b, 20.4 along c and 52 along a, with a harmonic mean of 2.42. Their density-of-states mass, with all bands and valleys, is 5.66 mₑ. At the edge's own wavevector, the next band lies 0.08 eV lower. Among the states within 0.1 eV of the edge, that vertical distance falls to zero."]}, "run_times": {"this_property": ["r²SCAN+rVV10 single point with band energies, 5 runs (32 atoms, 36 k-points): from 7 s (bands at 42 k-points) to 13 s (bands at 320 k-points) on 16 vCPUs (AMD EPYC), summing to 57 s.", "BoltzTraP2, band interpolation and Boltzmann transport (32 atoms, 6 bands, 309 irreducible k-points): 5 s on 4 vCPUs (Intel Xeon).", "Together these used 16 vCPU-minutes."]}}